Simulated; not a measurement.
{"material": "Fm-3m LaMg₃(110) on Pnnm CaCl₂(010)", "family": "metals on semiconductors and insulators", "design": {"substrate": "CaCl2", "film": "LaMg3", "fit": 1}, "method": "One abrupt interface between two stoichiometric slabs in vacuum, at 0 K, with the film strained to the substrate. Indices are on the axes of each space group's standard setting. Each crystal was relaxed beforehand in r²SCAN+rVV10 in VASP. The learned potential PET-MAD ranked its faces and endings, and with D3 chose the arrangement, and but for magnetic metals and some other magnets set the film's thinning and inner displacements and each slab's far face, which DFT holds as they are. r²SCAN+rVV10 in our DFT code (PAW, 480 eV, dipole correction) relaxed up to 6 Å on each side of the interface, and the same atoms of each slab alone, for up to three pairs of endings. The values are those of the pair with the highest work of separation less the cost of its two cuts, which is the potential's less what the bare slabs gain in DFT. Band edges are those of the unstrained bulk crystals in HSE06, plus any spin–orbit shift from r²SCAN in VASP, lined up by the atoms' potentials in each slab's middle, and followed to the interface along any field there.", "check_against_measurements": {"summary": "The barriers were compared with published measurements on 249 pairs, whatever face was measured and with a pair's two barriers related by its measured gap, and were 0.45 eV off for electrons and 0.53 for holes (root mean square), with the largest misses on wide gaps. Their differences between two substrates under one metal beat predicting none, though for electrons only narrowly without the gaps of over 5 eV, but those between two metals on one substrate didn't: they were 0.44 eV off against 0.38, though 70% of those measured at 0.2 eV or more had the right sign. The works were compared with those of 62 pairs, mostly from liquid drops on ceramics or glass and then raised by 28% (the median by which the solid metals' calculated surface energies exceed their liquids' measured surface tensions), and were 0.76 J/m² too high on average, most of all on nitrides, SiC and diamond, and their differences were worse than predicting none (1.04 against 0.54 J/m²). The dipole is unchecked. Where two metals' barriers were calculated to differ by 0.65 eV or more, the measured difference was typically a third of that, so a ranking of metals is the calculation's, and may not hold in real contacts. The 25 electron barriers that were calculated at 0.6 eV or less, with 1.5 eV or more for holes, were 0.5 eV too low on average. About a fifth of the library was added after this comparison: most of its magnets, ordered alloys and semimetals, every crystal of over 24 atoms, and those with Pr, Nd or a noble gas. Eleven electron barriers with those metals, seven of them Cr's, were then 0.77 eV off, or 0.43 without Cr on BN, which was 2.2 eV too low. Three more were stopped unfinished.", "properties": {"electron barrier": {"bar": "missed, with an error in a change of substrate of 0.63 eV, against a bar of 0.40 and 1.31 for predicting no change", "least_change_taken_as_resolved": "0.65 eV"}, "hole barrier": {"bar": "missed, with an error in a change of substrate of 0.80 eV, against a bar of 0.40 and 1.71 for predicting no change", "least_change_taken_as_resolved": "0.8 eV"}}, "failed": {"a barrier's change between two metals on one substrate": "an error of 0.44 eV, against a bar of 0.40 and 0.38 for predicting no change", "work of separation": "an error in a change of 1.04 J/m², against a bar of 0.45 and 0.54 for predicting no change"}}, "known_limit": "Against measurements of liquid metals on crystals with a gap, this method's works of separation did worse than predicting no change. They are those of ideal, clean faces, and can be many times the measured ones, above all on diamond, SiC and nitrides.", "warnings": ["Nothing tests how far the two crystals would react in time, or whether this interface could be grown. Other faces, endings or oxygen contents can give very different values."], "substrate": {"formula": "CaCl2", "space_group": "Pnnm", "lattice_lengths_A": [6.204, 6.471, 4.142], "face": "(010)", "cells_in_the_ending": 1, "outer_planes_before_relaxing": "Cl, Ca at 1.1 Å, Cl at 2.2 Å", "on_the_relaxed_bare_face": "each element's outermost atom lies at a depth of 0.0 Å for Cl and 1.3 Å for Ca", "hse06_gap_eV": 7.04, "r2scan_rvv10_gap_without_spin_orbit_coupling_eV": 6.0, "spin_orbit_coupling_included": false, "bare_ionisation_energy_eV": 8.97, "bare_electron_affinity_eV": 1.93}, "film": {"formula": "LaMg3", "space_group": "Fm-3m", "lattice_lengths_A": [7.47, 7.47, 7.47], "face": "(110)", "cells_in_the_ending": 1, "outer_planes_before_relaxing": "LaMg₃, LaMg₃ at 2.6 Å", "on_the_relaxed_bare_face": "each element's outermost atom lies at a depth of 0.0 Å for Mg and 0.1 Å for La", "note": "The lattice lengths are the unstrained crystal's, and the bare levels the strained film's.", "bare_work_function_eV": 3.64}, "fit": "2 cells of LaMg₃(110) on 3 of CaCl₂(010), with [001] along [101], in 77.1 Å² and 94 atoms; the film is strained by +1.7% and −4.0% in the plane and +0.4% along its normal", "values": {"electron_barrier_eV": 2.24, "hole_barrier_eV": 4.8, "work_of_separation_J_per_m2": 0.52, "shortest_distance_across_A": 2.55, "interface_dipole_eV": -0.53}, "standard_errors": {}, "definitions": {"electron_barrier_eV": "The substrate's conduction edge less the Fermi level.", "hole_barrier_eV": "The Fermi level less the substrate's valence edge.", "work_of_separation_J_per_m2": "The energy to part the interface into two relaxed slabs, with the film still strained.", "shortest_distance_across_A": "The shortest distance between an atom of the substrate and one of the film.", "interface_dipole_eV": "How far joining raises the film's levels against the substrate's, from where a common vacuum level puts them."}, "search": ["the learned potential PET-MAD, with D3's dispersion, relaxed 32 placings, and has a work of separation of 0.50 J/m² for this one", "CaCl₂ ends, before relaxing and in one cell of its face, in Cl, Ca at 1.1 Å, Cl at 2.2 Å", "LaMg₃ ends, before relaxing and in one cell of its face, in LaMg₃, LaMg₃ at 2.6 Å"], "other_endings": [], "bonding": "shortest distance across 2.55 Å (Mg–Cl, the film's atom first); contacts within 1.17 times their covalent radii and 0.7 Å of both atoms' shortest: Mg–Cl 2.6 per nm² at 2.55–2.68 Å, La–Cl 2.6 per nm² at 2.86–3.08 Å, Mg–Ca 1.3 per nm² at 3.65 Å", "structure": {"cell_A": [[4.142, 6.204, 0.0], [-8.285, 6.204, 0.0], [0.0, 0.0, 44.8]], "symbols": "Cl Ca Cl Cl Ca Cl Cl Ca Cl Cl Ca Cl Cl Ca Cl Cl Ca Cl Cl Ca Cl Cl Ca Cl Cl Ca Cl Cl Ca Cl Cl Ca Cl Cl Ca Cl Cl Ca Cl Cl Ca Cl Cl Ca Cl Cl Ca Cl Cl Ca Cl Cl Ca Cl La Mg Mg Mg La Mg Mg Mg La Mg Mg Mg La Mg Mg Mg La Mg Mg Mg La Mg Mg Mg La Mg Mg Mg La Mg Mg Mg La Mg Mg Mg La Mg Mg Mg", "substrate_atoms": 54, "positions_from_the_learned_potential_A": [[-4.14, 10.4, 6.75], [-2.07, 9.35, 8.04], [-4.14, 7.75, 8.99], [-6.21, 4.71, 10.24], [-4.14, 6.2, 11.23], [-2.07, 7.63, 12.3], [-4.14, 10.73, 13.38], [-2.07, 9.31, 14.46], [-4.14, 7.88, 15.54], [-6.21, 4.78, 16.61], [-4.14, 6.2, 17.69], [-2.07, 7.63, 18.77], [-4.14, 10.73, 19.85], [-2.08, 9.26, 20.87], [-4.17, 7.73, 21.76], [-6.25, 4.78, 22.96], [-4.14, 6.15, 23.97], [-2.2, 7.97, 24.58], [0.0, 4.19, 6.75], [2.07, 3.15, 8.04], [0.0, 1.54, 8.99], [2.07, 4.71, 10.24], [-8.28, 6.2, 11.23], [-6.21, 7.63, 12.3], [-0.0, 4.52, 13.38], [2.07, 3.1, 14.46], [-0.0, 1.68, 15.54], [2.07, 4.78, 16.61], [0.0, 0.0, 17.69], [-6.21, 7.63, 18.77], [-0.0, 4.52, 19.85], [2.07, 3.11, 20.9], [-0.03, 1.64, 21.94], [2.02, 4.81, 23.17], [-8.25, 6.19, 24.09], [-6.15, 7.81, 24.8], [-4.14, 4.19, 6.75], [-2.07, 3.15, 8.04], [0.0, 7.75, 8.99], [-2.07, 4.71, 10.24], [0.0, 6.2, 11.23], [2.07, 7.63, 12.3], [-4.14, 4.52, 13.38], [-2.07, 3.1, 14.46], [0.0, 7.88, 15.54], [-2.07, 4.78, 16.61], [0.0, 6.2, 17.69], [2.07, 7.63, 18.77], [-4.14, 4.52, 19.85], [-2.06, 3.12, 20.88], [0.06, 7.83, 21.93], [-1.96, 4.62, 23.35], [-0.01, 6.35, 24.21], [-1.97, 1.68, 25.16], [-6.07, 7.06, 37.91], [-4.0, 10.15, 37.7], [1.27, 4.02, 38.05], [-0.99, 0.78, 38.05], [2.21, 5.51, 35.36], [0.14, 2.4, 35.35], [-7.04, 5.51, 35.27], [-5.1, 8.6, 35.27], [-6.08, 7.06, 32.69], [-4.01, 10.16, 32.69], [1.22, 3.94, 32.69], [-0.95, 0.87, 32.69], [2.19, 5.52, 30.09], [0.17, 2.42, 30.02], [-7.05, 5.47, 30.15], [-5.06, 8.68, 30.16], [-6.01, 7.09, 27.55], [-3.97, 10.3, 27.66], [1.27, 4.16, 27.33], [-0.99, 0.76, 27.45], [-1.93, 3.95, 37.91], [0.14, 7.05, 37.7], [-2.87, 7.12, 38.05], [-5.13, 3.88, 38.05], [-1.93, 8.61, 35.36], [-4.0, 5.5, 35.35], [-2.9, 2.41, 35.27], [-0.96, 5.5, 35.27], [-1.94, 3.96, 32.69], [0.14, 7.06, 32.69], [-2.92, 7.05, 32.69], [-5.09, 3.97, 32.69], [-1.91, 8.59, 29.94], [-4.01, 5.5, 30.03], [-2.84, 2.48, 29.97], [-0.99, 5.4, 30.07], [-1.94, 4.0, 27.19], [0.09, 6.96, 27.77], [-2.72, 7.37, 26.96], [-5.14, 3.94, 27.19]], "relaxed_positions_A": [[-4.14, 10.4, 6.75], [-2.07, 9.35, 8.04], [-4.14, 7.75, 8.99], [-6.21, 4.71, 10.24], [-4.14, 6.2, 11.23], [-2.07, 7.63, 12.3], [-4.14, 10.73, 13.38], [-2.07, 9.31, 14.46], [-4.14, 7.88, 15.54], [-6.21, 4.78, 16.61], [-4.14, 6.2, 17.69], [-2.07, 7.63, 18.77], [-4.14, 10.73, 19.85], [-2.08, 9.26, 20.9], [-4.17, 7.72, 21.74], [-6.29, 4.76, 22.99], [-4.15, 6.11, 23.94], [-2.21, 7.9, 24.61], [0.0, 4.19, 6.75], [2.07, 3.15, 8.04], [0.0, 1.54, 8.99], [2.07, 4.71, 10.24], [-8.28, 6.2, 11.23], [-6.21, 7.63, 12.3], [0.0, 4.52, 13.38], [2.07, 3.1, 14.46], [0.0, 1.68, 15.54], [2.07, 4.78, 16.61], [0.0, 0.0, 17.69], [-6.21, 7.63, 18.77], [0.0, 4.52, 19.85], [2.07, 3.11, 20.94], [-0.02, 1.64, 21.93], [2.05, 4.83, 23.14], [-8.24, 6.23, 24.13], [-6.1, 7.82, 24.75], [-4.14, 4.19, 6.75], [-2.07, 3.15, 8.04], [0.0, 7.75, 8.99], [-2.07, 4.71, 10.24], [0.0, 6.2, 11.23], [2.07, 7.63, 12.3], [-4.14, 4.52, 13.38], [-2.07, 3.1, 14.46], [0.0, 7.88, 15.54], [-2.07, 4.78, 16.61], [0.0, 6.2, 17.69], [2.07, 7.63, 18.77], [-4.14, 4.52, 19.85], [-2.06, 3.11, 20.91], [0.05, 7.84, 21.93], [-1.96, 4.61, 23.27], [-0.01, 6.32, 24.2], [-2.02, 1.68, 25.19], [-6.08, 7.09, 37.98], [-4.0, 10.19, 37.78], [1.27, 4.06, 38.12], [-0.99, 0.82, 38.13], [2.21, 5.54, 35.43], [0.14, 2.44, 35.42], [-7.04, 5.55, 35.35], [-5.1, 8.64, 35.35], [-6.08, 7.1, 32.77], [-4.01, 10.2, 32.77], [1.22, 3.98, 32.77], [-0.95, 0.9, 32.77], [2.18, 5.56, 30.17], [0.16, 2.45, 30.04], [-7.08, 5.53, 30.19], [-5.08, 8.71, 30.18], [-6.01, 7.12, 27.51], [-3.96, 10.33, 27.64], [1.25, 4.19, 27.34], [-0.96, 0.72, 27.46], [-1.93, 3.99, 37.98], [0.14, 7.09, 37.78], [-2.88, 7.16, 38.12], [-5.13, 3.92, 38.13], [-1.93, 8.65, 35.43], [-4.0, 5.54, 35.42], [-2.9, 2.45, 35.35], [-0.96, 5.54, 35.35], [-1.94, 3.99, 32.77], [0.13, 7.1, 32.77], [-2.92, 7.08, 32.77], [-5.1, 4.01, 32.77], [-1.93, 8.65, 29.97], [-4.02, 5.54, 30.08], [-2.87, 2.5, 30.06], [-0.99, 5.45, 30.12], [-1.93, 3.97, 27.25], [0.1, 6.96, 27.8], [-2.72, 7.32, 27.03], [-5.15, 3.97, 27.17]], "largest_force_eV_per_A": 0.033}, "run_times": ["structure search with the learned potential PET-MAD and D3 (94 atoms): 106 s on 16 vCPUs (AMD EPYC).", "r²SCAN+rVV10 potentials and edges of a bulk crystal in our DFT code (6 atoms): 4 s on 16 vCPUs (AMD EPYC).", "HSE06 band edges of a bulk crystal in our DFT code (6 atoms): 8 s on 16 vCPUs (AMD EPYC).", "r²SCAN+rVV10 relaxation of a slab in our DFT code, 3 runs (40 to 94 atoms): 33 to 174 s each on 16 vCPUs (AMD EPYC, Intel Xeon).", "r²SCAN+rVV10 single point of a slab in our DFT code, 3 runs (40 to 94 atoms): 38 to 110 s each on 16 vCPUs (AMD EPYC)."]}